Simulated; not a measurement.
{"material": "P6₃/mmc Ti(10-11) on Cm AlGa₃N₄(010) [wurtzite (11-20)]", "family": "metals on semiconductors and insulators", "design": {"substrate": "AlGa3N4", "film": "Ti", "fit": 1}, "method": "One abrupt interface between two stoichiometric slabs in vacuum, at 0 K, with the film strained to the substrate. Indices are on the axes of each space group's standard setting. Each crystal was relaxed beforehand in r²SCAN+rVV10 in VASP. The learned potential PET-MAD ranked its faces and endings, and with D3 chose the arrangement, and but for magnetic metals and some other magnets set the film's thinning and inner displacements and each slab's far face, which DFT holds as they are. r²SCAN+rVV10 in our DFT code (PAW, 480 eV, dipole correction) relaxed up to 6 Å on each side of the interface, and the same atoms of each slab alone, for up to three pairs of endings. The values are those of the pair with the highest work of separation less the cost of its two cuts, which is the potential's less what the bare slabs gain in DFT. Band edges are those of the unstrained bulk crystals in HSE06, plus any spin–orbit shift from r²SCAN in VASP, lined up by the atoms' potentials in each slab's middle, and followed to the interface along any field there.", "check_against_measurements": {"summary": "The barriers were compared with published measurements on 249 pairs, whatever face was measured and with a pair's two barriers related by its measured gap, and were 0.45 eV off for electrons and 0.53 for holes (root mean square), with the largest misses on wide gaps. Their differences between two substrates under one metal beat predicting none, though for electrons only narrowly without the gaps of over 5 eV, but those between two metals on one substrate didn't: they were 0.44 eV off against 0.38, though 70% of those measured at 0.2 eV or more had the right sign. The works were compared with those of 62 pairs, mostly from liquid drops on ceramics or glass and then raised by 28% (the median by which the solid metals' calculated surface energies exceed their liquids' measured surface tensions), and were 0.76 J/m² too high on average, most of all on nitrides, SiC and diamond, and their differences were worse than predicting none (1.04 against 0.54 J/m²). The dipole is unchecked. Where two metals' barriers were calculated to differ by 0.65 eV or more, the measured difference was typically a third of that, so a ranking of metals is the calculation's, and may not hold in real contacts. The 25 electron barriers that were calculated at 0.6 eV or less, with 1.5 eV or more for holes, were 0.5 eV too low on average. About a fifth of the library was added after this comparison: most of its magnets, ordered alloys and semimetals, every crystal of over 24 atoms, and those with Pr, Nd or a noble gas. Eleven electron barriers with those metals, seven of them Cr's, were then 0.77 eV off, or 0.43 without Cr on BN, which was 2.2 eV too low. Three more were stopped unfinished.", "properties": {"electron barrier": {"bar": "missed, with an error in a change of substrate of 0.63 eV, against a bar of 0.40 and 1.31 for predicting no change", "least_change_taken_as_resolved": "0.65 eV"}, "hole barrier": {"bar": "missed, with an error in a change of substrate of 0.80 eV, against a bar of 0.40 and 1.71 for predicting no change", "least_change_taken_as_resolved": "0.8 eV"}}, "failed": {"a barrier's change between two metals on one substrate": "an error of 0.44 eV, against a bar of 0.40 and 0.38 for predicting no change", "work of separation": "an error in a change of 1.04 J/m², against a bar of 0.45 and 0.54 for predicting no change"}}, "known_limit": "Against measurements of liquid metals on crystals with a gap, this method's works of separation did worse than predicting no change. They are those of ideal, clean faces, and can be many times the measured ones, above all on diamond, SiC and nitrides. Our DFT code often warns that a k-mesh, which is shifted off Γ, lacks the crystal's symmetry. For 107 bulk crystals with that warning, the HSE06 gaps were within 0.1 eV of VASP's. Its effect on the slabs is untested.", "warnings": ["AlGa₃N₄ is a small ordered cell, which stands for a crystal whose mixed atoms are usually disordered. Its gap and band edges may differ from a random one's by a few tenths of an eV.", "Nothing tests how far the two crystals would react in time, or whether this interface could be grown. Other faces, endings or oxygen contents can give very different values."], "caution": "Some of these results are doubtful; see the notes after them.", "substrate": {"formula": "AlGa3N4", "space_group": "Cm", "lattice_lengths_A": [11.642, 3.161, 5.475], "face": "(010)", "cells_in_the_ending": 1, "outer_planes_before_relaxing": "AlGa₃N₄, AlGa₃N₄ at 1.6 Å", "on_the_relaxed_bare_face": "each element's outermost atom lies at a depth of 0.0 Å for N, 0.2 Å for Ga and 0.3 Å for Al", "hse06_gap_eV": 3.73, "r2scan_rvv10_gap_without_spin_orbit_coupling_eV": 2.87, "spin_orbit_coupling_included": true, "bare_ionisation_energy_eV": 6.68, "bare_electron_affinity_eV": 2.95}, "film": {"formula": "Ti", "space_group": "P6_3/mmc", "lattice_lengths_A": [2.93, 2.93, 4.638], "face": "(10-11)", "cells_in_the_ending": 1, "outer_planes_before_relaxing": "Ti, Ti at 0.4 Å, Ti at 2.2 Å, Ti at 2.6 Å", "note": "The lattice lengths are the unstrained crystal's, and the bare levels the strained film's.", "bare_work_function_eV": 3.93}, "fit": "7 cells of Ti(10-11) on 2 of AlGa₃N₄(010), with [10-1-2] along [001], in 112.5 Å² and 276 atoms; the film is strained by +3.6% and +0.2% in the plane and −2.0% along its normal", "values": {"electron_barrier_eV": 0.86, "hole_barrier_eV": 2.87, "work_of_separation_J_per_m2": 3.4, "shortest_distance_across_A": 1.95, "interface_dipole_eV": 0.11}, "standard_errors": {}, "definitions": {"electron_barrier_eV": "The substrate's conduction edge less the Fermi level.", "hole_barrier_eV": "The Fermi level less the substrate's valence edge.", "work_of_separation_J_per_m2": "The energy to part the interface into two relaxed slabs, with the film still strained.", "shortest_distance_across_A": "The shortest distance between an atom of the substrate and one of the film.", "interface_dipole_eV": "How far joining raises the film's levels against the substrate's, from where a common vacuum level puts them."}, "search": ["the learned potential PET-MAD, with D3's dispersion, relaxed 32 placings, and has a work of separation of 3.53 J/m² for this one", "AlGa₃N₄ ends, before relaxing and in one cell of its face, in AlGa₃N₄, AlGa₃N₄ at 1.6 Å", "Ti ends, before relaxing and in one cell of its face, in Ti, Ti at 0.4 Å, Ti at 2.2 Å, Ti at 2.6 Å", "AlGa₃N₄'s indices are on its ordered cell's axes, and its (010) is the (11-20) face of its parent wurtzite"], "other_endings": [], "bonding": "shortest distance across 1.95 Å (Ti–N, the film's atom first); contacts within 1.17 times their covalent radii and 0.7 Å of both atoms' shortest: Ti–N 15.1 per nm² at 1.95–2.50 Å, Ti–Ga 14.2 per nm² at 2.46–2.86 Å, Ti–Al 3.6 per nm² at 2.59–2.71 Å", "structure": {"cell_A": [[-10.951, 0.0, 0.0], [-5.476, -10.274, 0.0], [0.0, 0.0, 43.2]], "symbols": "Ga Ga Ga Al N N N N Ga Ga Ga Al N N N N Ga Ga Ga Al N N N N Ga Ga Ga Al N N N N Ga Ga Ga Al N N N N Ga Ga Ga Al N N N N Ga Ga Ga Al N N N N Ga Ga Ga Al N N N N Ga Ga Ga Al N N N N Ga Ga Ga Al N N N N Ga Ga Ga Al N N N N Ga Ga Ga Al N N N N Ga Ga Ga Al N N N N Ga Ga Ga Al N N N N Ga Ga Ga Al N N N N Ga Ga Ga Al N N N N Ga Ga Ga Al N N N N Ga Ga Ga Al N N N N Ga Ga Ga Al N N N N Ga Ga Ga Al N N N N Ga Ga Ga Al N N N N Ga Ga Ga Al N N N N Ga Ga Ga Al N N N N Ga Ga Ga Al N N N N Ti Ti Ti Ti Ti Ti Ti Ti Ti Ti Ti Ti Ti Ti Ti Ti Ti Ti Ti Ti Ti Ti Ti Ti Ti Ti Ti Ti Ti Ti Ti Ti Ti Ti Ti Ti Ti Ti Ti Ti Ti Ti Ti Ti Ti Ti Ti Ti Ti Ti Ti Ti Ti Ti Ti Ti Ti Ti Ti Ti Ti Ti Ti Ti Ti Ti Ti Ti Ti Ti Ti Ti Ti Ti Ti Ti Ti Ti Ti Ti Ti Ti Ti Ti", "substrate_atoms": 192, "positions_from_the_learned_potential_A": [[-8.41, -5.25, 6.8], [-9.87, -7.83, 6.82], [-2.92, -0.1, 6.81], [-9.86, -2.66, 6.84], [-8.2, -7.06, 6.66], [-10.07, -9.63, 6.55], [-8.24, -1.91, 6.61], [-10.05, -4.42, 6.6], [-10.98, -10.27, 8.12], [-7.28, -2.55, 8.13], [-10.97, -5.12, 8.12], [-7.29, -7.69, 8.15], [-10.92, -1.95, 8.19], [-7.3, -4.49, 8.16], [-5.52, -7.07, 8.17], [-7.31, -9.58, 8.16], [-8.22, -5.14, 9.77], [-10.03, -7.69, 9.78], [-8.21, -10.26, 9.78], [-10.03, -2.56, 9.78], [-8.17, -7.1, 9.76], [-10.05, -9.64, 9.74], [-8.24, -1.94, 9.76], [-10.04, -4.46, 9.75], [-5.48, -0.0, 11.34], [-7.3, -2.56, 11.34], [-10.94, -5.12, 11.34], [-7.3, -7.69, 11.34], [-10.91, -1.96, 11.34], [-7.3, -4.5, 11.34], [-5.51, -7.07, 11.34], [-7.29, -9.58, 11.34], [-8.21, -5.14, 12.92], [-10.04, -7.69, 12.92], [-8.2, -10.25, 12.92], [-10.04, -2.55, 12.92], [-8.17, -7.1, 12.92], [-10.04, -9.64, 12.92], [-8.25, -1.93, 12.92], [-10.03, -4.45, 12.92], [-5.48, -0.0, 14.5], [-7.3, -2.56, 14.5], [-10.94, -5.12, 14.5], [-7.3, -7.69, 14.5], [-10.91, -1.96, 14.5], [-7.3, -4.5, 14.5], [-5.51, -7.07, 14.5], [-7.29, -9.58, 14.5], [-8.21, -5.14, 16.08], [-10.04, -7.69, 16.08], [-8.2, -10.25, 16.08], [-10.04, -2.55, 16.08], [-8.17, -7.1, 16.08], [-10.04, -9.64, 16.08], [-8.25, -1.93, 16.08], [-10.03, -4.45, 16.08], [-5.48, -0.0, 17.66], [-7.3, -2.56, 17.66], [-10.94, -5.12, 17.66], [-7.3, -7.69, 17.66], [-10.91, -1.96, 17.66], [-7.3, -4.5, 17.66], [-5.51, -7.07, 17.66], [-7.29, -9.58, 17.66], [-8.23, -5.14, 19.21], [-10.05, -7.67, 19.24], [-8.21, -10.25, 19.21], [-10.04, -2.56, 19.23], [-8.19, -7.09, 19.21], [-10.04, -9.62, 19.23], [-8.27, -1.93, 19.23], [-10.04, -4.46, 19.29], [-5.48, -0.01, 20.77], [-7.31, -2.57, 20.75], [-10.93, -5.1, 20.91], [-7.31, -7.7, 20.74], [-10.93, -1.97, 20.83], [-7.28, -4.5, 20.78], [-5.52, -7.08, 20.83], [-7.28, -9.59, 20.81], [-8.2, -5.15, 22.32], [-10.1, -7.66, 22.47], [-8.2, -10.24, 22.36], [-10.08, -2.56, 22.4], [-8.23, -7.09, 22.28], [-10.03, -9.59, 22.34], [-8.29, -1.95, 22.32], [-9.98, -4.43, 22.54], [-10.86, -10.27, 23.9], [-7.38, -2.64, 23.84], [-10.04, -4.52, 24.57], [-7.3, -7.72, 23.72], [-11.01, -2.02, 24.05], [-7.18, -4.6, 23.84], [-5.52, -7.19, 24.05], [-7.22, -9.61, 24.02], [-2.94, -5.25, 6.8], [-4.39, -7.83, 6.82], [-8.39, -0.1, 6.81], [-4.38, -2.66, 6.84], [-13.67, -7.06, 6.66], [-15.55, -9.63, 6.55], [-2.76, -1.91, 6.61], [-4.57, -4.42, 6.6], [-5.5, -10.27, 8.12], [-1.81, -2.55, 8.13], [-5.49, -5.12, 8.12], [-12.76, -7.69, 8.15], [-5.44, -1.95, 8.19], [-12.78, -4.49, 8.16], [-10.99, -7.07, 8.17], [-12.78, -9.58, 8.16], [-2.75, -5.14, 9.77], [-4.56, -7.69, 9.78], [-13.69, -10.26, 9.78], [-4.55, -2.56, 9.78], [-13.64, -7.1, 9.76], [-15.53, -9.64, 9.74], [-2.76, -1.94, 9.76], [-4.57, -4.46, 9.75], [-10.95, -0.0, 11.34], [-1.82, -2.56, 11.34], [-5.47, -5.12, 11.34], [-12.77, -7.69, 11.34], [-5.43, -1.96, 11.34], [-12.78, -4.5, 11.34], [-10.99, -7.07, 11.34], [-12.77, -9.58, 11.34], [-13.69, -5.14, 12.92], [-4.56, -7.69, 12.92], [-13.68, -10.25, 12.92], [-4.56, -2.55, 12.92], [-13.65, -7.1, 12.92], [-15.51, -9.64, 12.92], [-2.77, -1.93, 12.92], [-4.56, -4.45, 12.92], [-10.95, -0.0, 14.5], [-1.82, -2.56, 14.5], [-5.47, -5.12, 14.5], [-12.77, -7.69, 14.5], [-5.43, -1.96, 14.5], [-12.78, -4.5, 14.5], [-10.99, -7.07, 14.5], [-12.77, -9.58, 14.5], [-13.69, -5.14, 16.08], [-4.56, -7.69, 16.08], [-13.68, -10.25, 16.08], [-4.56, -2.55, 16.08], [-13.65, -7.1, 16.08], [-15.51, -9.64, 16.08], [-2.77, -1.93, 16.08], [-4.56, -4.45, 16.08], [-10.95, -0.0, 17.66], [-1.82, -2.56, 17.66], [-5.47, -5.12, 17.66], [-12.77, -7.69, 17.66], [-5.43, -1.96, 17.66], [-12.78, -4.5, 17.66], [-10.99, -7.07, 17.66], [-12.77, -9.58, 17.66], [-13.67, -5.13, 19.25], [-4.56, -7.69, 19.22], [-13.68, -10.25, 19.22], [-4.56, -2.56, 19.22], [-13.65, -7.09, 19.23], [-15.51, -9.63, 19.23], [-2.78, -1.93, 19.23], [-4.54, -4.45, 19.25], [-10.96, -0.02, 20.76], [-1.83, -2.57, 20.77], [-5.45, -5.12, 20.8], [-12.77, -7.68, 20.77], [-5.46, -1.96, 20.81], [-12.76, -4.5, 20.89], [-11.0, -7.05, 20.87], [-12.76, -9.58, 20.83], [-13.64, -5.11, 22.49], [-4.56, -7.71, 22.37], [-8.17, -0.03, 22.37], [-4.62, -2.57, 22.38], [-13.67, -7.08, 22.33], [-15.46, -9.65, 22.31], [-2.84, -1.9, 22.3], [-4.52, -4.46, 22.39], [-16.24, -10.22, 23.92], [-2.0, -2.43, 23.87], [-5.37, -5.2, 23.97], [-12.84, -7.8, 23.8], [-5.48, -1.94, 23.98], [-12.93, -4.5, 24.28], [-11.08, -7.27, 24.24], [-12.76, -9.68, 24.08], [-12.99, -9.05, 36.65], [-4.56, -7.58, 36.26], [-6.33, -9.05, 34.65], [-14.29, -9.04, 34.23], [-5.01, -7.58, 32.44], [-13.0, -7.57, 32.06], [-14.69, -9.04, 30.25], [-6.26, -7.58, 29.87], [-13.39, -7.59, 27.93], [-4.93, -9.04, 27.79], [-6.49, -7.71, 26.11], [-4.01, -6.98, 25.48], [-7.52, -7.58, 36.65], [-10.04, -6.11, 36.26], [-11.81, -7.58, 34.65], [-8.81, -7.57, 34.23], [-10.49, -6.11, 32.44], [-7.53, -6.11, 32.06], [-9.22, -7.57, 30.25], [-11.73, -6.13, 29.9], [-7.89, -6.09, 28.09], [-10.44, -7.44, 27.84], [-12.13, -5.95, 25.57], [-9.47, -6.99, 25.49], [-7.52, -4.65, 36.65], [-10.04, -3.17, 36.26], [-11.81, -4.64, 34.65], [-8.81, -4.64, 34.23], [-10.49, -3.17, 32.44], [-7.53, -3.17, 32.06], [-9.22, -4.64, 30.25], [-11.74, -3.19, 29.86], [-7.87, -3.14, 28.15], [-10.11, -4.65, 27.18], [-11.98, -3.17, 26.0], [-9.49, -2.03, 25.58], [-12.99, -6.12, 36.65], [-4.56, -4.64, 36.26], [-6.33, -6.11, 34.65], [-3.34, -6.1, 34.23], [-5.01, -4.64, 32.44], [-13.0, -4.64, 32.06], [-3.74, -6.11, 30.25], [-6.28, -4.63, 29.96], [-13.3, -4.7, 28.0], [-5.06, -6.01, 27.77], [-7.41, -4.5, 25.76], [-3.48, -4.27, 25.57], [-7.52, -1.71, 36.65], [-10.04, -0.24, 36.26], [-11.81, -1.71, 34.65], [-8.81, -1.7, 34.23], [-10.49, -0.24, 32.44], [-7.53, -0.23, 32.06], [-9.22, -1.7, 30.25], [-0.8, -0.26, 29.9], [-7.92, -0.18, 28.06], [-10.49, -1.75, 27.89], [-1.08, -0.42, 25.99], [-14.22, -9.59, 25.58], [-2.04, -3.18, 36.65], [-4.56, -1.7, 36.26], [-6.33, -3.18, 34.65], [-3.34, -3.17, 34.23], [-5.01, -1.7, 32.44], [-2.05, -1.7, 32.06], [-3.74, -3.17, 30.25], [-6.27, -1.67, 29.93], [-2.53, -1.76, 28.02], [-5.09, -3.16, 27.72], [-6.69, -1.5, 25.98], [-4.06, -1.7, 25.53], [-2.04, -0.24, 36.65], [-10.04, -9.04, 36.26], [-6.33, -0.24, 34.65], [-3.34, -0.23, 34.23], [-10.49, -9.04, 32.44], [-7.53, -9.04, 32.06], [-3.74, -0.23, 30.25], [-11.73, -9.0, 29.89], [-7.91, -9.1, 28.08], [-4.99, -0.27, 27.83], [-11.62, -8.83, 25.93], [-8.73, -9.46, 25.44]], "relaxed_positions_A": [[-8.41, -5.25, 6.8], [-9.87, -7.83, 6.82], [-2.92, -0.1, 6.81], [-9.86, -2.66, 6.84], [-8.2, -7.06, 6.66], [-10.07, -9.63, 6.55], [-8.24, -1.91, 6.61], [-10.05, -4.42, 6.6], [-10.98, -10.27, 8.12], [-7.28, -2.55, 8.13], [-10.97, -5.12, 8.12], [-7.29, -7.69, 8.15], [-10.92, -1.95, 8.19], [-7.3, -4.49, 8.16], [-5.52, -7.07, 8.17], [-7.31, -9.58, 8.16], [-8.22, -5.14, 9.77], [-10.03, -7.69, 9.78], [-8.21, -10.26, 9.78], [-10.03, -2.56, 9.78], [-8.17, -7.1, 9.76], [-10.05, -9.64, 9.74], [-8.24, -1.94, 9.76], [-10.04, -4.46, 9.75], [-5.48, -0.0, 11.34], [-7.3, -2.56, 11.34], [-10.94, -5.12, 11.34], [-7.3, -7.69, 11.34], [-10.91, -1.96, 11.34], [-7.3, -4.5, 11.34], [-5.51, -7.07, 11.34], [-7.29, -9.58, 11.34], [-8.21, -5.14, 12.92], [-10.04, -7.69, 12.92], [-8.2, -10.25, 12.92], [-10.04, -2.55, 12.92], [-8.17, -7.1, 12.92], [-10.04, -9.64, 12.92], [-8.25, -1.93, 12.92], [-10.03, -4.45, 12.92], [-5.48, -0.0, 14.5], [-7.3, -2.56, 14.5], [-10.94, -5.12, 14.5], [-7.3, -7.69, 14.5], [-10.91, -1.96, 14.5], [-7.3, -4.5, 14.5], [-5.51, -7.07, 14.5], [-7.29, -9.58, 14.5], [-8.21, -5.14, 16.08], [-10.04, -7.69, 16.08], [-8.2, -10.25, 16.08], [-10.04, -2.55, 16.08], [-8.17, -7.1, 16.08], [-10.04, -9.64, 16.08], [-8.25, -1.93, 16.08], [-10.03, -4.45, 16.08], [-5.48, -0.0, 17.66], [-7.3, -2.56, 17.66], [-10.94, -5.12, 17.66], [-7.3, -7.69, 17.66], [-10.91, -1.96, 17.66], [-7.3, -4.5, 17.66], [-5.51, -7.07, 17.66], [-7.29, -9.58, 17.66], [-8.23, -5.13, 19.23], [-10.04, -7.68, 19.26], [-8.2, -10.26, 19.23], [-10.05, -2.56, 19.24], [-8.19, -7.08, 19.21], [-10.03, -9.62, 19.21], [-8.26, -1.93, 19.21], [-10.06, -4.46, 19.29], [-5.45, -0.01, 20.78], [-7.3, -2.55, 20.77], [-10.95, -5.09, 20.95], [-7.32, -7.68, 20.76], [-10.94, -1.97, 20.82], [-7.3, -4.49, 20.79], [-5.53, -7.06, 20.81], [-7.27, -9.57, 20.8], [-8.22, -5.12, 22.36], [-10.11, -7.65, 22.48], [-8.18, -10.21, 22.39], [-10.06, -2.51, 22.41], [-8.24, -7.07, 22.3], [-10.0, -9.57, 22.29], [-8.28, -1.89, 22.3], [-10.01, -4.39, 22.53], [-10.76, -10.22, 23.92], [-7.4, -2.55, 23.87], [-10.17, -4.39, 24.59], [-7.31, -7.71, 23.78], [-10.97, -1.97, 24.06], [-7.25, -4.52, 23.87], [-5.55, -7.11, 23.99], [-7.2, -9.61, 24.01], [-2.94, -5.25, 6.8], [-4.39, -7.83, 6.82], [-8.39, -0.1, 6.81], [-4.38, -2.66, 6.84], [-13.67, -7.06, 6.66], [-15.55, -9.63, 6.55], [-2.76, -1.91, 6.61], [-4.57, -4.42, 6.6], [-5.5, -10.27, 8.12], [-1.81, -2.55, 8.13], [-5.49, -5.12, 8.12], [-12.76, -7.69, 8.15], [-5.44, -1.95, 8.19], [-12.78, -4.49, 8.16], [-10.99, -7.07, 8.17], [-12.78, -9.58, 8.16], [-2.75, -5.14, 9.77], [-4.56, -7.69, 9.78], [-13.69, -10.26, 9.78], [-4.55, -2.56, 9.78], [-13.64, -7.1, 9.76], [-15.53, -9.64, 9.74], [-2.76, -1.94, 9.76], [-4.57, -4.46, 9.75], [-10.95, -0.0, 11.34], [-1.82, -2.56, 11.34], [-5.47, -5.12, 11.34], [-12.77, -7.69, 11.34], [-5.43, -1.96, 11.34], [-12.78, -4.5, 11.34], [-10.99, -7.07, 11.34], [-12.77, -9.58, 11.34], [-13.69, -5.14, 12.92], [-4.56, -7.69, 12.92], [-13.68, -10.25, 12.92], [-4.56, -2.55, 12.92], [-13.65, -7.1, 12.92], [-15.51, -9.64, 12.92], [-2.77, -1.93, 12.92], [-4.56, -4.45, 12.92], [-10.95, -0.0, 14.5], [-1.82, -2.56, 14.5], [-5.47, -5.12, 14.5], [-12.77, -7.69, 14.5], [-5.43, -1.96, 14.5], [-12.78, -4.5, 14.5], [-10.99, -7.07, 14.5], [-12.77, -9.58, 14.5], [-13.69, -5.14, 16.08], [-4.56, -7.69, 16.08], [-13.68, -10.25, 16.08], [-4.56, -2.55, 16.08], [-13.65, -7.1, 16.08], [-15.51, -9.64, 16.08], [-2.77, -1.93, 16.08], [-4.56, -4.45, 16.08], [-10.95, -0.0, 17.66], [-1.82, -2.56, 17.66], [-5.47, -5.12, 17.66], [-12.77, -7.69, 17.66], [-5.43, -1.96, 17.66], [-12.78, -4.5, 17.66], [-10.99, -7.07, 17.66], [-12.77, -9.58, 17.66], [-13.67, -5.13, 19.28], [-4.56, -7.68, 19.24], [-13.68, -10.26, 19.23], [-4.56, -2.56, 19.24], [-13.65, -7.09, 19.2], [-15.5, -9.63, 19.22], [-2.77, -1.94, 19.23], [-4.54, -4.46, 19.25], [-10.95, -0.01, 20.77], [-1.84, -2.57, 20.81], [-5.47, -5.11, 20.83], [-12.76, -7.72, 20.73], [-5.44, -1.97, 20.82], [-12.8, -4.51, 20.95], [-10.99, -7.04, 20.85], [-12.73, -9.6, 20.79], [-13.75, -5.24, 22.51], [-4.58, -7.72, 22.37], [-8.12, 0.05, 22.42], [-4.6, -2.55, 22.44], [-13.69, -7.17, 22.21], [-15.45, -9.64, 22.28], [-2.83, -1.86, 22.31], [-4.56, -4.44, 22.43], [-16.17, -10.15, 23.94], [-1.98, -2.39, 23.92], [-5.44, -5.12, 24.07], [-12.88, -7.59, 23.84], [-5.48, -1.9, 24.0], [-13.53, -5.75, 24.48], [-11.04, -7.2, 24.24], [-12.7, -9.56, 24.08], [-12.9, -8.87, 36.72], [-4.47, -7.4, 36.33], [-6.24, -8.87, 34.73], [-14.2, -8.86, 34.31], [-4.92, -7.4, 32.52], [-12.91, -7.39, 32.14], [-14.6, -8.86, 30.32], [-6.18, -7.38, 29.91], [-13.36, -7.48, 27.98], [-4.89, -8.84, 27.84], [-6.6, -7.38, 26.25], [-4.04, -7.01, 25.37], [-7.43, -7.41, 36.72], [-9.95, -5.93, 36.33], [-11.72, -7.4, 34.73], [-8.72, -7.39, 34.31], [-10.4, -5.93, 32.52], [-7.44, -5.93, 32.14], [-9.13, -7.39, 30.32], [-11.67, -5.95, 29.91], [-7.83, -5.85, 28.19], [-10.39, -7.33, 27.86], [-12.05, -5.96, 25.81], [-9.44, -6.88, 25.45], [-7.43, -4.47, 36.72], [-9.95, -2.99, 36.33], [-11.72, -4.47, 34.73], [-8.72, -4.46, 34.31], [-10.4, -2.99, 32.52], [-7.44, -2.99, 32.14], [-9.13, -4.46, 30.32], [-11.67, -2.99, 29.9], [-7.79, -2.97, 28.2], [-10.01, -4.46, 27.16], [-11.98, -2.9, 26.13], [-9.46, -1.94, 25.59], [-12.9, -5.94, 36.72], [-4.47, -4.46, 36.33], [-6.24, -5.93, 34.73], [-3.25, -5.93, 34.31], [-4.92, -4.46, 32.52], [-12.91, -4.46, 32.14], [-3.65, -5.93, 30.32], [-6.18, -4.46, 30.02], [-13.29, -4.51, 28.07], [-5.0, -5.75, 27.74], [-7.45, -4.38, 25.8], [-3.42, -4.3, 25.6], [-7.43, -1.53, 36.72], [-9.95, -0.06, 36.33], [-11.72, -1.53, 34.73], [-8.72, -1.52, 34.31], [-10.4, -0.06, 32.52], [-7.44, -0.06, 32.14], [-9.12, -1.52, 30.32], [-0.71, -0.06, 29.97], [-7.83, -0.04, 28.15], [-10.44, -1.54, 27.94], [-0.93, -0.12, 26.07], [-14.14, -9.5, 25.63], [-1.95, -3.0, 36.72], [-4.47, -1.53, 36.33], [-6.24, -3.0, 34.73], [-3.24, -2.99, 34.31], [-4.92, -1.53, 32.52], [-1.96, -1.52, 32.14], [-3.65, -2.99, 30.32], [-6.19, -1.5, 29.99], [-2.48, -1.5, 28.07], [-4.96, -2.97, 27.75], [-6.67, -1.39, 25.96], [-4.0, -1.65, 25.6], [-1.95, -0.07, 36.72], [-9.95, -8.87, 36.33], [-6.24, -0.06, 34.73], [-3.24, -0.06, 34.31], [-10.4, -8.87, 32.52], [-7.44, -8.86, 32.14], [-3.65, -0.06, 30.32], [-11.65, -8.84, 29.96], [-7.86, -8.91, 28.15], [-4.95, -0.14, 27.85], [-11.48, -8.74, 25.85], [-8.7, -9.47, 25.53]], "largest_force_eV_per_A": 0.07}, "notes_on_the_results": {"warnings": ["The joined cell has rearranged, moving an atom of N in AlGa₃N₄ by 1.5 Å, and another search could end elsewhere.", "The crystals have begun to react or mix, and the values include that. These atoms have lost at least half of their shortest bonds to their own crystal, and are bonded to the other: 1 Ga of AlGa₃N₄ (from N to Ti) and 1 N of AlGa₃N₄ (from Ga to Ti)."]}, "run_times": ["structure search with the learned potential PET-MAD and D3 (276 atoms): 970 s on 16 vCPUs (AMD EPYC).", "r²SCAN+rVV10 potentials and edges of a bulk crystal in our DFT code (8 atoms): 8 s on 16 vCPUs (Intel Xeon).", "HSE06 band edges of a bulk crystal in our DFT code (8 atoms): 14 s on 16 vCPUs (Intel Xeon).", "r²SCAN+rVV10 relaxation of a slab in our DFT code, 3 runs (84 to 276 atoms): 55 to 3,045 s each on 16 vCPUs (Intel Xeon).", "r²SCAN+rVV10 single point of a slab in our DFT code (276 atoms): 514 s on 60 vCPUs (Intel Xeon).", "r²SCAN+rVV10 single point of a slab in our DFT code, 2 runs (84 to 192 atoms): 109 to 314 s each on 16 vCPUs (Intel Xeon)."]}